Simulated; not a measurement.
{"property": "the segregation of a surface solute to a step, and its effect on the step's energy", "crystal": "fcc Al", "terrace": "(111)", "step": "the B step (close-packed, with a triangular microfacet)", "guest": "Si", "series": ["Solutes at the B step (close-packed, with a triangular microfacet) on Al(111), by the guest", "Si as a solute at steps, by the surface and its step"], "method": "Plane-wave PAW DFT in VASP 6.6.1, in r²SCAN+rVV10, PBEsol and RPBE, with the datasets Al and Si (made for PBE), a cutoff of 400 eV and 0.3 eV of first-order Methfessel–Paxton smearing, from which the energies are extrapolated to none. In rVV10, b is 11.95. PBEsol relaxed the atoms, keeping their symmetry, until no force passed 0.019 eV/Å, with rough real-space projectors and 8 k-points in the whole zone. Each method's energy is a single point on that structure, stretched to the method's own bulk lattice, on 48 k-points in PBEsol and as dense a mesh in the others. The runs have no spin. There is no spin–orbit, zero-point or thermal term. No reconstruction was tried, though some real faces and edges have one. The slab is a (332) vicinal face of 81 atoms, about 5 layers thick with its lowest 39 atoms held, whose terraces are 13.1 Å wide. It has one guest in each 8.5 Å along the steps. The k-mesh is about 1.7 times as dense each way as our usual one. All sites share that cell and k-mesh, and the single points have a dipole correction. RPBE's lattice gives it another mesh, of 42 points, so part of its difference from PBEsol may come from that.", "definitions": "The guest took the place of one Al atom in the top layer: in the terrace's middle, in the step's edge, or in its foot, which is the lower terrace's first bare row. It was also added against the step, where the next row would begin, and in each sort of hollow in the terrace's middle. Those slabs have one more Al atom, which is counted at the bulk metal's energy, as if it came from a kink. Deeper sites, kinks and pairs of guests weren't tried, and any of them may lie lower. The binding is the lowest energy in the terrace's middle less the lowest at the step, so a positive one means that the guest gathers at steps. The ratio of occupancies is the Boltzmann factor of that alone, for dilute guests in equilibrium. The change in the step's energy is for moving one guest from the terraces to each 8.5 Å of step. Distances are PBEsol's, with the edge and the terrace's plane taken at the unrelaxed sites, and neighbours' coordinates are along the step, across it towards the lower terrace, and up from the terrace. A change in the work function is from the clean slab's, is converged only to about 0.04 eV, and is left out where a run's density hadn't settled enough for that.", "known_errors": "This method missed our check against 30 observations of whether a guest gathers at steps, which asked it to beat always guessing steps. The sign of r²SCAN+rVV10's binding was right in 27 of the 29 that it was run on, and PBEsol's and RPBE's in 28 of 30, exactly as many as by that guess. Every wrong sign was that of a binding within about 0.06 eV of zero, and r²SCAN+rVV10's for Fe in Pt compared unlike magnetic states. The test is weak: only two of the observed guests stay on terraces, several were seen as rows and not as single atoms, and it doesn't test the binding's size. Those counts are for our usual k-mesh. On a denser one, r²SCAN+rVV10's binding of S on Cu(100) goes from just under zero to 0.02 eV, which makes that sign wrong too. The cell's size is the largest numerical error that we found. In PBEsol tests of guests on Cu, Mo and Ru, terraces about 1.5 times as wide moved the binding by 0.01 to 0.12 eV, which is 5 to 40% of those over 0.1 eV. From five to seven layers, that of Cu in Mo ranged from 0.30 to 0.35 eV. From five to eight, that of In in Cu fell from 0.13 to 0.09 eV, though on a denser k-mesh only from 0.11 to 0.10. Denser meshes moved four guests' bindings by at most 0.02 eV (17%), but that of S on a thinner slab of Cu(100) from 0.03 to 0.06 eV. For 40 guests on Cu and Ag that we chose for their sensitivity to the mesh, one 1.4 times as dense each way as our usual one moved the bindings by a median of 0.03 eV and by at most 0.05 eV, and those over 0.1 eV by 4 to 30%. On Al, a mesh 1.7 times as dense each way as our usual one moved them by up to 0.05 eV, which took that of Ag from 0.25 to 0.20 eV (20%). Relaxing in each method moved those of In and O on Cu, which have no spin, by under 0.01 eV (5%). In r²SCAN+rVV10 it lowered that of Mo in Cu, whose moment differs between methods, by 0.03 eV (19%). Randomly moved starts found no lower site in four cases.", "binding_to_the_step_eV": {"r²SCAN+rVV10": 0.38, "PBEsol": 0.27, "RPBE": 0.35}, "agreement": "The methods agree on its sign, and their range is 31% of their mean.", "energies_relative_to_that_in_the_terrace_eV": {"in the edge": {"r²SCAN+rVV10": -0.13, "PBEsol": -0.1, "RPBE": -0.13}, "in the foot": {"r²SCAN+rVV10": 0.08, "PBEsol": 0.06, "RPBE": 0.08}, "added against the step": {"r²SCAN+rVV10": -0.38, "PBEsol": -0.27, "RPBE": -0.35}, "added on the terrace": {"r²SCAN+rVV10": 0.37, "PBEsol": 0.49, "RPBE": 0.28}}, "lowest_at_the_step": {"r²SCAN+rVV10": "added against the step", "PBEsol": "added against the step", "RPBE": "added against the step"}, "check_of_the_k_mesh": "On the relaxations' mesh, which is about 2.6 times as coarse each way, PBEsol's binding changes by +68 meV (25%), and its energies relative to the terrace by up to 68 meV.", "log10_of_the_ratio_of_the_best_step_site's_occupancy_to_the_best_terrace_site's": {"25 °C": {"r²SCAN+rVV10": 6.4, "PBEsol": 4.6, "RPBE": 5.9}, "200 °C": {"r²SCAN+rVV10": 4.0, "PBEsol": 2.9, "RPBE": 3.7}, "400 °C": {"r²SCAN+rVV10": 2.8, "PBEsol": 2.0, "RPBE": 2.6}}, "change_in_the_step's_energy_at_this_coverage_meV_per_ang": {"r²SCAN+rVV10": -45, "PBEsol": -32, "RPBE": -41}, "clean_step_energy_from_thicker_slabs_meV_per_ang": {"r²SCAN+rVV10": 96, "PBEsol": 90, "RPBE": 73}, "sites": [{"site": 1, "place": "in the terrace", "nearest_atoms": "3 Al beneath the surface at 2.71 to 2.75 Å and 6 Al of the terrace at 2.75 to 2.83 Å", "above_the_terrace's_plane_ang": -0.15, "energy_relative_to_that_in_the_terrace_eV": {"r²SCAN+rVV10": 0.0, "PBEsol": 0.0, "RPBE": 0.0}, "neighbours_from_the_guest_ang": ["Al 0.00 -1.60 -2.19", "Al 1.43 0.86 -2.18", "Al -1.43 0.86 -2.18", "Al 1.41 -2.36 0.17", "Al -1.41 -2.36 0.17", "Al 1.41 2.42 0.15", "Al -1.41 2.42 0.15", "Al 2.83 0.03 0.15", "Al -2.83 0.03 0.15"]}, {"site": 2, "place": "in the edge", "nearest_atoms": "1 Al beneath the surface at 2.60 Å, 2 Al of the terrace at 2.69 Å, 2 Al of the foot at 2.74 Å and 2 Al of the edge at 2.83 Å", "beyond_the_edge_ang": -0.28, "above_the_edge_ang": -0.19, "energy_relative_to_that_in_the_terrace_eV": {"r²SCAN+rVV10": -0.13, "PBEsol": -0.1, "RPBE": -0.13}, "neighbours_from_the_guest_ang": ["Al 0.00 -1.39 -2.19", "Al -1.42 -2.28 0.17", "Al 1.42 -2.28 0.17", "Al -1.42 1.16 -2.04", "Al 1.42 1.16 -2.04", "Al 2.83 0.09 0.11", "Al -2.83 0.09 0.11"]}, {"site": 3, "place": "in the foot", "nearest_atoms": "2 Al of the terrace at 2.76 Å, 5 Al beneath the surface at 2.80 to 2.92 Å, 2 Al of the edge at 2.81 Å and 2 Al of the foot at 2.84 Å", "beyond_the_edge_ang": 0.89, "above_the_edge_ang": -2.33, "energy_relative_to_that_in_the_terrace_eV": {"r²SCAN+rVV10": 0.08, "PBEsol": 0.06, "RPBE": 0.08}, "change_in_the_work_function_eV": {"PBEsol": 0.02}, "neighbours_from_the_guest_ang": ["Al 1.41 2.37 0.05", "Al -1.41 2.37 0.05", "Al 1.42 0.75 -2.30", "Al -1.42 0.75 -2.30", "Al 1.39 -1.02 2.22", "Al -1.39 -1.02 2.22", "Al 2.84 -0.02 0.06", "Al -2.84 -0.02 0.06", "Al 0.00 -1.68 -2.30", "Al 1.41 -2.55 -0.05", "Al -1.41 -2.55 -0.05"]}, {"site": 4, "place": "added against the step", "nearest_atoms": "1 Al of the foot at 2.52 Å, 2 Al of the edge at 2.59 Å and 2 Al of the terrace at 2.66 Å", "beyond_the_edge_ang": 2.06, "above_the_edge_ang": -0.27, "energy_relative_to_that_in_the_terrace_eV": {"r²SCAN+rVV10": -0.38, "PBEsol": -0.27, "RPBE": -0.35}, "neighbours_from_the_guest_ang": ["Al 0.00 -1.32 -2.15", "Al -1.49 -2.11 0.20", "Al 1.49 -2.11 0.20", "Al -1.45 1.22 -1.87", "Al 1.45 1.22 -1.87"]}, {"site": 5, "place": "added on the terrace, in an hcp hollow", "nearest_atoms": "3 Al of the terrace at 2.47 to 2.50 Å", "above_the_terrace's_plane_ang": 1.77, "energy_relative_to_that_in_the_terrace_eV": {"r²SCAN+rVV10": 0.37, "PBEsol": 0.49, "RPBE": 0.28}, "neighbours_from_the_guest_ang": ["Al -1.54 -0.81 -1.76", "Al 1.54 -0.81 -1.76", "Al 0.00 1.77 -1.76"]}, {"site": 6, "place": "added on the terrace, in an fcc hollow", "nearest_atoms": "3 Al of the terrace at 2.48 to 2.49 Å", "above_the_terrace's_plane_ang": 1.86, "energy_above_this_place's_lowest_in_the_relaxations_eV": {"PBEsol": 0.03}}], "clean_slab_in_PBEsol": {"work_function_eV": 4.13, "atom_of_the_terrace": {"neighbours_within_3.4_ang": 9}, "atom_of_the_foot": {"neighbours_within_3.4_ang": 11}, "atom_of_the_edge": {"neighbours_within_3.4_ang": 7}}, "bulk_lattices_ang": {"r²SCAN+rVV10": {"a": 3.982}, "PBEsol": {"a": 4.017}, "RPBE": {"a": 4.06}}, "run_times": ["r²SCAN+rVV10 fit of a bulk lattice, in VASP (1 atoms): 104 s on 16 vCPUs (AMD EPYC).", "PBEsol fit of a bulk lattice, in VASP (1 atoms): 15 s on 16 vCPUs (AMD EPYC).", "RPBE fit of a bulk lattice, in VASP (1 atoms): 18 s on 16 vCPUs (AMD EPYC).", "PBEsol relaxation of a slab, in VASP (27 atoms): 126 s on 16 vCPUs (AMD EPYC).", "PBEsol relaxation of a slab, in VASP, 6 runs (81 to 82 atoms): 387 to 553 s each on 32 vCPUs (AMD EPYC, Intel Xeon).", "PBEsol single point of a slab, in VASP, 7 runs (81 to 82 atoms): 315 to 1,412 s each on 32 vCPUs (AMD EPYC, Intel Xeon).", "r²SCAN+rVV10 single point of a slab, in VASP, 5 runs (81 to 82 atoms): 841 to 2,630 s each on 32 vCPUs (AMD EPYC, Intel Xeon).", "RPBE single point of a slab, in VASP, 5 runs (81 to 82 atoms): 352 to 1,474 s each on 32 vCPUs (AMD EPYC, Intel Xeon)."]}